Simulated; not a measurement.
{"material": "P-3m1 HfSe₂(0001) on R-3m RbLaS₂(0001)", "family": "junctions of semiconductors and insulators", "design": {"substrate": "RbLaS2", "film": "HfSe2", "fit": 1}, "method": "One abrupt interface between two stoichiometric slabs in vacuum, at 0 K, with the film strained to the substrate. Each crystal was relaxed beforehand in r²SCAN+rVV10 in VASP. The learned potential PET-MAD ranked its faces and endings, and with D3 chose the arrangement, and but for a ferromagnet set the film's thinning and inner displacements and each slab's far face, which DFT holds as they are. r²SCAN+rVV10 in our DFT code (PAW, 480 eV, dipole correction) relaxed up to 6 Å on each side of the interface, and the same atoms of each slab alone, for up to three pairs of endings. The values are those of the pair with the highest work of separation less what its two cuts cost in the potential. Band edges are those of the unstrained bulk crystals in HSE06, plus any spin–orbit shift from r²SCAN in VASP, lined up by the atoms' potentials in each slab's middle, and followed to the interface along any field there.", "check_against_measurements": {"summary": "The valence offsets were compared with published measurements on 103 pairs, whatever face was measured, and the conduction offsets on 40, many of them derived from measured gaps. They were 0.91 and 0.93 eV off (root mean square). Half of the valence offsets were within 0.38 eV, but 19 missed by over 1 eV, and the worst by 3.9 eV. Sorted afterwards, those with a face that is said to be made neutral by a partly filled plane, or with a warning of a field, did no better than predicting no change, and those with a gap of over 6 eV were about 1.2 eV off. The work and the dipole are unchecked. About a fifth of the library was added after this comparison: most of its magnets, ordered alloys and semimetals, every crystal of over 24 atoms, and those with Pr, Nd or a noble gas.", "properties": {"valence offset": {"bar": "missed, with a mean error in a change of 0.92 eV, against a bar of 0.35 and 1.76 for predicting no change", "least_change_taken_as_resolved": "0.95 eV"}, "conduction offset": {"bar": "missed, with a mean error in a change of 0.70 eV, against a bar of 0.35 and 1.42 for predicting no change", "least_change_taken_as_resolved": "0.95 eV"}}}, "known_limit": "Our DFT code often warns that a k-mesh, which is shifted off Γ, lacks the crystal's symmetry. For 107 bulk crystals with that warning, the HSE06 gaps were within 0.1 eV of VASP's. Its effect on the slabs is untested.", "warnings": ["RbLaS₂'s bare levels, and so the dipole, are those of its partly filled plane, and may be far from a real surface's.", "Nothing tests whether the two crystals would react, or whether this interface could be grown. Other faces, endings or oxygen contents can give very different values."], "substrate": {"formula": "RbLaS2", "space_group": "R-3m", "lattice_lengths_A": [4.295, 4.295, 22.82], "face": "(0001)", "cells_in_the_ending": 2, "outer_planes_before_relaxing": "Rb, S₂ at 2.3 Å", "hse06_gap_eV": 3.43, "spin_orbit_coupling_included": true, "bare_ionisation_energy_eV": 2.78, "bare_electron_affinity_eV": -0.64}, "film": {"formula": "HfSe2", "space_group": "P-3m1", "lattice_lengths_A": [3.755, 3.755, 6.19], "face": "(0001)", "cells_in_the_ending": 1, "outer_planes_before_relaxing": "Se, Hf at 1.6 Å", "hse06_gap_eV": 1.0, "spin_orbit_coupling_included": true, "bare_ionisation_energy_eV": 5.83, "bare_electron_affinity_eV": 4.83}, "fit": "8 cells of HfSe₂(0001) on 6 of RbLaS₂(0001), with [11-20] along [1-100], in 95.9 Å² and 168 atoms; the film is strained by −0.9% and −0.9% in the plane and +1.1% along its normal", "values": {"valence_offset_eV": -0.37, "conduction_offset_eV": -2.8, "work_of_separation_J_per_m2": 0.26, "shortest_distance_across_A": 3.35, "interface_dipole_eV": 2.67, "alignment": "staggered (type II), with the lower conduction edge in HfSe₂ and the higher valence edge in RbLaS₂"}, "standard_errors": {}, "definitions": {"valence_offset_eV": "The film's valence edge less the substrate's.", "conduction_offset_eV": "The film's conduction edge less the substrate's.", "work_of_separation_J_per_m2": "The energy to part the interface into two relaxed slabs, with the film still strained.", "shortest_distance_across_A": "The shortest distance between an atom of the substrate and one of the film.", "interface_dipole_eV": "How far joining raises the film's levels against the substrate's, from where a common vacuum level puts them."}, "search": ["the learned potential PET-MAD, with D3's dispersion, relaxed 32 placings, and has a work of separation of 0.47 J/m² for this one", "RbLaS₂(0001) is made neutral by a partly filled outer plane, and ends, before relaxing and in 2 cells of its face, in Rb, S₂ at 2.3 Å", "HfSe₂ ends, before relaxing and in one cell of its face, in Se, Hf at 1.6 Å"], "other_endings": [], "bonding": "shortest distance across 3.35 Å (Se–Rb, the film's atom first); contacts within 1.17 times their covalent radii and 0.7 Å of both atoms' shortest: Se–Rb 6.3 per nm² at 3.35–3.83 Å", "structure": {"cell_A": [[-6.443, -3.72, 0.0], [6.443, -11.159, 0.0], [0.0, 0.0, 60.48]], "symbols": "Rb S S La La S S Rb Rb S S La La S S Rb Rb S S La La S S Rb Rb S S La La S S Rb Rb S S La La S S Rb Rb S S La La S S Rb Rb S S La La S S Rb Rb S S La La S S Rb Rb S S La La S S Rb Se Hf Se Se Hf Se Se Hf Se Se Hf Se Se Hf Se Se Hf Se Se Hf Se Se Hf Se Se Hf Se Se Hf Se Se Hf Se Se Hf Se Se Hf Se Se Hf Se Se Hf Se Se Hf Se Se Hf Se Se Hf Se Se Hf Se Se Hf Se Se Hf Se Se Hf Se Se Hf Se Se Hf Se Se Hf Se Se Hf Se Se Hf Se Se Hf Se Se Hf Se Se Hf Se Se Hf Se Se Hf Se", "substrate_atoms": 72, "positions_from_the_learned_potential_A": [[-0.04, -7.46, 6.72], [-2.13, -8.67, 8.73], [2.11, -8.7, 8.67], [2.16, -6.19, 10.17], [-0.02, -9.93, 10.26], [0.02, -7.42, 11.75], [2.12, -3.73, 11.74], [2.15, -8.68, 13.98], [-2.15, -8.68, 13.98], [-0.0, -9.92, 16.26], [2.15, -6.2, 16.26], [-4.3, -7.44, 17.79], [-0.0, -7.44, 17.79], [0.0, -4.96, 19.31], [-2.15, -8.68, 19.31], [2.15, -6.2, 21.59], [-0.0, -9.92, 21.59], [-0.02, -7.46, 23.74], [-4.26, -7.42, 23.75], [-2.16, -8.68, 25.38], [2.16, -8.68, 25.29], [2.12, -6.2, 26.72], [-2.1, -6.17, 26.8], [0.08, -7.27, 28.9], [-2.18, -3.74, 6.72], [-4.28, -4.95, 8.73], [-0.04, -4.98, 8.67], [0.01, -2.47, 10.17], [-2.17, -6.21, 10.26], [-2.13, -3.7, 11.75], [6.41, -11.17, 11.74], [-0.0, -4.96, 13.98], [-4.3, -4.96, 13.98], [-2.15, -6.2, 16.26], [-0.0, -2.48, 16.26], [-6.44, -3.72, 17.79], [-2.15, -3.72, 17.79], [-2.15, -1.24, 19.31], [-4.3, -4.96, 19.31], [-0.0, -2.48, 21.59], [-2.15, -6.2, 21.59], [-2.17, -3.72, 23.73], [0.02, -14.85, 23.78], [-4.3, -4.96, 25.37], [0.02, -4.95, 25.24], [-0.01, -2.5, 26.71], [-4.24, -2.48, 26.84], [-1.93, -3.71, 28.9], [2.11, -11.18, 6.72], [0.02, -12.39, 8.73], [4.26, -12.42, 8.67], [4.31, -9.91, 10.17], [2.12, -13.65, 10.26], [2.17, -11.14, 11.75], [4.27, -7.45, 11.74], [-2.15, -1.24, 13.98], [-0.0, -12.4, 13.98], [-4.3, -2.48, 16.26], [4.3, -9.92, 16.26], [-2.15, -11.16, 17.79], [2.15, -11.16, 17.79], [2.15, -8.68, 19.31], [0.0, -12.4, 19.31], [4.3, -9.92, 21.59], [-4.3, -2.48, 21.59], [2.11, -11.17, 23.76], [-2.12, -11.15, 23.78], [-0.03, -12.42, 25.41], [4.3, -12.39, 25.29], [4.25, -9.95, 26.78], [0.02, -9.88, 26.84], [2.04, -11.22, 28.93], [2.25, -8.64, 53.76], [4.4, -8.65, 52.19], [3.32, -6.78, 50.63], [2.25, -8.65, 47.52], [4.4, -8.65, 45.95], [3.33, -6.79, 44.37], [2.25, -8.65, 41.26], [4.4, -8.65, 39.69], [3.33, -6.79, 38.11], [2.24, -8.63, 35.04], [4.39, -8.62, 33.49], [3.31, -6.79, 31.87], [2.25, -4.92, 53.76], [-2.04, -8.65, 52.19], [-3.12, -6.78, 50.63], [2.25, -4.93, 47.52], [-2.04, -8.65, 45.95], [-3.12, -6.79, 44.37], [2.25, -4.93, 41.26], [-2.04, -8.65, 39.69], [-3.12, -6.79, 38.11], [2.23, -4.92, 35.01], [-2.07, -8.65, 33.46], [-3.12, -6.78, 31.84], [-0.97, -10.5, 53.76], [1.18, -10.51, 52.19], [0.1, -8.64, 50.63], [-0.97, -10.51, 47.52], [1.18, -10.51, 45.95], [0.11, -8.65, 44.37], [-0.97, -10.51, 41.26], [1.18, -10.51, 39.69], [0.11, -8.65, 38.11], [-0.99, -10.48, 35.04], [1.18, -10.53, 33.53], [0.11, -8.7, 31.91], [-0.97, -6.78, 53.76], [1.18, -6.79, 52.19], [0.1, -4.92, 50.63], [-0.97, -6.79, 47.52], [1.18, -6.79, 45.95], [0.11, -4.93, 44.37], [-0.97, -6.79, 41.26], [1.18, -6.79, 39.69], [0.11, -4.93, 38.11], [-0.98, -6.79, 35.01], [1.18, -6.79, 33.47], [0.08, -4.94, 31.84], [-0.97, -3.06, 53.76], [1.18, -3.07, 52.19], [0.1, -1.2, 50.63], [-0.97, -3.07, 47.52], [1.18, -3.07, 45.95], [0.11, -1.21, 44.37], [-0.97, -3.07, 41.26], [1.18, -3.07, 39.69], [0.11, -1.21, 38.11], [-0.96, -3.09, 35.02], [1.17, -3.06, 33.43], [0.08, -1.2, 31.88], [5.47, -10.5, 53.76], [-5.27, -3.07, 52.19], [0.1, -12.36, 50.63], [5.48, -10.51, 47.52], [-5.26, -3.07, 45.95], [0.11, -12.37, 44.37], [5.48, -10.51, 41.26], [-5.26, -3.07, 39.69], [0.11, -12.37, 38.11], [5.46, -10.49, 35.05], [-5.3, -3.07, 33.49], [0.1, -12.36, 31.9], [-4.19, -4.92, 53.76], [-2.04, -4.93, 52.19], [-3.12, -3.06, 50.63], [-4.19, -4.93, 47.52], [-2.04, -4.93, 45.95], [-3.12, -3.07, 44.37], [-4.19, -4.93, 41.26], [-2.04, -4.93, 39.69], [-3.12, -3.07, 38.11], [-4.2, -4.94, 35.01], [-2.07, -4.95, 33.47], [-3.16, -3.04, 31.92], [2.25, -12.36, 53.76], [-2.04, -1.21, 52.19], [3.32, -10.5, 50.63], [2.25, -12.37, 47.52], [-2.04, -1.21, 45.95], [3.33, -10.51, 44.37], [2.25, -12.37, 41.26], [-2.04, -1.21, 39.69], [3.33, -10.51, 38.11], [2.25, -12.39, 35.06], [-2.03, -1.21, 33.51], [3.34, -10.5, 31.94]], "relaxed_positions_A": [[-0.04, -7.46, 6.72], [-2.13, -8.67, 8.73], [2.11, -8.7, 8.67], [2.16, -6.19, 10.17], [-0.02, -9.93, 10.26], [0.02, -7.42, 11.75], [2.12, -3.73, 11.74], [2.15, -8.68, 13.98], [-2.15, -8.68, 13.98], [0.0, -9.92, 16.26], [2.15, -6.2, 16.26], [-4.3, -7.44, 17.79], [0.0, -7.44, 17.79], [0.0, -4.96, 19.31], [-2.15, -8.68, 19.31], [2.15, -6.2, 21.59], [0.0, -9.92, 21.59], [-0.01, -7.46, 23.8], [-4.26, -7.42, 23.82], [-2.15, -8.68, 25.41], [2.16, -8.68, 25.34], [2.12, -6.2, 26.79], [-2.09, -6.17, 26.85], [0.06, -7.31, 28.91], [-2.18, -3.74, 6.72], [-4.28, -4.95, 8.73], [-0.04, -4.98, 8.67], [0.01, -2.47, 10.17], [-2.17, -6.21, 10.26], [-2.13, -3.7, 11.75], [6.41, -11.17, 11.74], [0.0, -4.96, 13.98], [-4.3, -4.96, 13.98], [-2.15, -6.2, 16.26], [0.0, -2.48, 16.26], [-6.44, -3.72, 17.79], [-2.15, -3.72, 17.79], [-2.15, -1.24, 19.31], [-4.3, -4.96, 19.31], [0.0, -2.48, 21.59], [-2.15, -6.2, 21.59], [-2.17, -3.72, 23.8], [0.02, -14.85, 23.85], [-4.3, -4.96, 25.41], [0.02, -4.95, 25.28], [-0.01, -2.5, 26.78], [-4.24, -2.48, 26.89], [-1.99, -3.73, 28.91], [2.11, -11.18, 6.72], [0.02, -12.39, 8.73], [4.26, -12.42, 8.67], [4.31, -9.91, 10.17], [2.12, -13.65, 10.26], [2.17, -11.14, 11.75], [4.27, -7.45, 11.74], [-2.15, -1.24, 13.98], [0.0, -12.4, 13.98], [-4.3, -2.48, 16.26], [4.3, -9.92, 16.26], [-2.15, -11.16, 17.79], [2.15, -11.16, 17.79], [2.15, -8.68, 19.31], [0.0, -12.4, 19.31], [4.3, -9.92, 21.59], [-4.3, -2.48, 21.59], [2.12, -11.18, 23.83], [-2.11, -11.15, 23.85], [-0.02, -12.41, 25.45], [4.3, -12.39, 25.33], [4.24, -9.95, 26.85], [0.03, -9.88, 26.89], [2.04, -11.22, 28.96], [2.24, -8.65, 53.83], [4.39, -8.66, 52.26], [3.32, -6.79, 50.69], [2.25, -8.65, 47.59], [4.4, -8.65, 46.01], [3.32, -6.8, 44.44], [2.25, -8.65, 41.33], [4.4, -8.65, 39.75], [3.32, -6.8, 38.18], [2.24, -8.63, 35.11], [4.39, -8.63, 33.55], [3.31, -6.8, 31.92], [2.24, -4.93, 53.83], [-2.05, -8.66, 52.26], [-3.13, -6.79, 50.69], [2.25, -4.93, 47.59], [-2.05, -8.65, 46.01], [-3.12, -6.8, 44.44], [2.25, -4.93, 41.33], [-2.05, -8.65, 39.75], [-3.12, -6.8, 38.18], [2.23, -4.92, 35.06], [-2.07, -8.65, 33.5], [-3.12, -6.78, 31.89], [-0.98, -10.51, 53.83], [1.17, -10.52, 52.26], [0.09, -8.65, 50.69], [-0.97, -10.51, 47.59], [1.17, -10.51, 46.01], [0.1, -8.66, 44.44], [-0.97, -10.51, 41.33], [1.17, -10.51, 39.75], [0.1, -8.66, 38.18], [-0.99, -10.49, 35.11], [1.17, -10.53, 33.59], [0.11, -8.69, 31.97], [-0.98, -6.79, 53.83], [1.17, -6.8, 52.26], [0.09, -4.93, 50.69], [-0.97, -6.79, 47.59], [1.17, -6.79, 46.01], [0.1, -4.94, 44.44], [-0.97, -6.79, 41.33], [1.17, -6.79, 39.75], [0.1, -4.94, 38.18], [-0.98, -6.79, 35.07], [1.18, -6.79, 33.51], [0.08, -4.94, 31.9], [-0.98, -3.07, 53.83], [1.17, -3.08, 52.26], [0.09, -1.21, 50.69], [-0.97, -3.07, 47.59], [1.17, -3.07, 46.01], [0.1, -1.22, 44.44], [-0.97, -3.07, 41.33], [1.17, -3.07, 39.75], [0.1, -1.22, 38.18], [-0.96, -3.1, 35.07], [1.16, -3.06, 33.47], [0.07, -1.19, 31.93], [5.46, -10.51, 53.83], [-5.27, -3.08, 52.26], [0.09, -12.37, 50.69], [5.47, -10.51, 47.59], [-5.27, -3.07, 46.01], [0.1, -12.38, 44.44], [5.47, -10.51, 41.33], [-5.27, -3.07, 39.75], [0.1, -12.38, 38.18], [5.46, -10.51, 35.12], [-5.3, -3.07, 33.55], [0.09, -12.36, 31.96], [-4.2, -4.93, 53.83], [-2.05, -4.94, 52.26], [-3.13, -3.07, 50.69], [-4.2, -4.93, 47.59], [-2.05, -4.93, 46.01], [-3.12, -3.08, 44.44], [-4.2, -4.93, 41.33], [-2.05, -4.93, 39.75], [-3.12, -3.08, 38.18], [-4.2, -4.95, 35.07], [-2.06, -4.94, 33.51], [-3.16, -3.04, 31.97], [2.24, -12.37, 53.83], [-2.05, -1.22, 52.26], [3.32, -10.51, 50.69], [2.25, -12.37, 47.59], [-2.05, -1.21, 46.01], [3.32, -10.52, 44.44], [2.25, -12.37, 41.33], [-2.05, -1.21, 39.75], [3.32, -10.52, 38.18], [2.25, -12.39, 35.13], [-2.04, -1.21, 33.56], [3.33, -10.5, 32.0]], "largest_force_eV_per_A": 0.015}, "run_times": ["structure search with the learned potential PET-MAD and D3 (168 atoms): 164 s on 16 vCPUs (AMD EPYC).", "r²SCAN+rVV10 potentials and edges of a bulk crystal in our DFT code, 2 runs (3 to 4 atoms): 3 to 6 s each on 16 vCPUs (AMD EPYC).", "HSE06 band edges of a bulk crystal in our DFT code, 2 runs (3 to 4 atoms): 6 to 11 s each on 16 vCPUs (AMD EPYC).", "r²SCAN+rVV10 relaxation of a slab in our DFT code, 3 runs (72 to 168 atoms): 47 to 1,079 s each on 16 vCPUs (AMD EPYC, Intel Xeon).", "r²SCAN+rVV10 single point of a slab in our DFT code, 3 runs (72 to 168 atoms): 46 to 1,169 s each on 16 vCPUs (AMD EPYC, Intel Xeon)."]}